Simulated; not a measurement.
{"formula": "VMnRu4Si2", "space_group": "R-3m", "property": "magnetic ground state among collinear orders", "method": {"name": "r²SCAN", "program": "dft", "known_error": "On metals of V to Ni other than oxides and halides in our tests, it told rightly whether a magnet has a net moment or is an antiferromagnet in 82 of 96, made strong magnets' net moments 14% too large on average, and gave moments to 13 of 22 that have no magnetic order. Its competing phases and elements may have used one too. Put on one zero, their energies agreed within 0.13 meV per atom in nine of ten, but about one magnetic run in fifty ended in another state."}, "notes": ["The moments are spins alone, and a site's is that within a sphere whose radius is about 0.4 of its atom's shortest bond.", "A label such as Ru1 counts that element's sites, in the structure's order.", "The polarisation is averaged over about 0.1 eV.", "Moments that are too large can reverse the polarisation's sign, as they do in iron.", "In our tests r²SCAN made most magnetic metals' net moments too large, a few by over half. A weak moment can be several times too large, and even a large one may not be real."], "caution": "Some of these results are doubtful; see the notes after them.", "structure": {"cell": {"a": 4.169, "c": 20.447}, "sites": [["V", "3a", 0, 0, 0], ["Mn", "3b", 0, 0, 0.5], ["Ru", "6c", 0, 0, 0.1222], ["Ru", "6c", 0, 0, 0.3729], ["Si", "6c", 0, 0, 0.2483]], "relaxed_in": "r²SCAN", "starting_structure": "a guess, made by putting other elements into another crystal's structure, and relaxing or resizing it with learned potentials"}, "values": {"magnetic_order": "ferromagnetic", "kind_of_order_is_decided_in_this_method": true, "net_moment_μB_per_formula_unit": 3.88, "magnetisation_T": 0.44, "site_moments_μB": {"V": -0.09, "Mn": 3.56, "Ru1": 0.15, "Ru2": 0.03}, "spin_polarisation_at_fermi_level_percent": 68, "list_of_orders": [{"order": "parallel spins", "energy_meV_per_magnetic_atom": 0}, {"order": "spins opposed in none of the Mn–Mn pairs at 4.17 Å and 1/4 at 7.22 Å", "energy_meV_per_magnetic_atom": 21}, {"order": "spins opposed in none of the Mn–Mn pairs at 4.17 Å and half at 7.22 Å", "energy_meV_per_magnetic_atom": 44}, {"order": "spins opposed in 2/3 of the Mn–Mn pairs at 4.17 Å and 2/3 at 7.22 Å", "energy_meV_per_magnetic_atom": 110}]}, "ground_state": {"method": "r²SCAN", "program": "dft", "energy_above_hull_meV_per_atom": 0}, "notes_on_the_results": {"notes": ["By their coarse meshes of k-points, the list's energies can be several meV off.", "This is the lowest state found from six collinear starts. The list's distances and energies, per Mn, are from rougher runs with fewer k-points, on the structure relaxed from parallel spins. With the two compared states relaxed and with the full k-points, the best other state of short period (spins opposed in none of the pairs at 4.17 Å and half at 7.22 Å) lies 45 meV per Mn higher. An order that turns over less often, as with two layers up and two down, or unevenly, as with one spin in four, lies closer to parallel spins, at +20 meV per Mn with the full k-points, but isn't counted as the best other state. The list leaves out further states, from +141 up."]}}